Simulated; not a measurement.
{"step": "chd* → cyclo[CH2CHCHCHCHCH]* + H*", "abbreviations": {"chd": "1,3-cyclohexadiene, C6H8"}, "face": "C49-TiSi₂(021)", "method": "r²SCAN+rVV10 single points in two plane-wave PAW programs, our DFT code and VASP 6.6.1 (at 600 eV, mostly on its GW or hard potentials, with real-space projectors and from a rough start in RPBE), on a saddle and the minima on its two sides, as rev-vdW-DF2 made them from a learned potential's path. They share the slab of 90 atoms, the k-mesh and the smearing. Both values are without spin, so that they can be compared. rev-vdW-DF2 found no moment at the saddle, though r²SCAN may have a lower, magnetic state. The minima needn't be the lowest states of the reactants and products, and a star marks what is adsorbed. This tests the programs, and says nothing of the functional's own error.", "bonded": {"before": "C to 1 Ti; C to 1 Si", "top": "H to 1 Si; C to 1 Si", "after": "H to 1 Si; C to 1 Si"}, "top_above_the_minimum_before_it_eV": {"our DFT code": 0.101, "VASP": 0.101, "difference": "0.000 eV, 0.0% of their mean size"}, "top_above_the_minimum_after_it_eV": {"our DFT code": 0.564, "VASP": 0.564, "difference": "0.000 eV, 0.0% of their mean size"}, "run_times": ["r²SCAN+rVV10 single point on a slab in our DFT code, with a search for lower electronic states, 3 runs (104 atoms): 170 to 483 s each on 16 vCPUs (AMD EPYC, Intel Xeon)."]}